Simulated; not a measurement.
{"material": "Pca2₁ ZrO₂(100) on P-42₁m BaS₃(001)", "family": "junctions of semiconductors and insulators", "design": {"substrate": "BaS3", "film": "ZrO2 Pca2_1", "fit": 1}, "method": "One abrupt interface between two stoichiometric slabs in vacuum, at 0 K, with the film strained to the substrate. Indices are on the axes of each space group's standard setting. Each crystal was relaxed beforehand in r²SCAN+rVV10 in VASP. The learned potential PET-MAD ranked its faces and endings, and with D3 chose the arrangement, and but for magnetic metals and some other magnets set the film's thinning and inner displacements and each slab's far face, which DFT holds as they are. r²SCAN+rVV10 in our DFT code (PAW, 480 eV, dipole correction) relaxed up to 6 Å on each side of the interface, and the same atoms of each slab alone, for up to three pairs of endings. The values are those of the pair with the highest work of separation less the cost of its two cuts, which is the potential's less what the bare slabs gain in DFT. Band edges are those of the unstrained bulk crystals in HSE06, plus any spin–orbit shift from r²SCAN in VASP, lined up by the atoms' potentials in each slab's middle, and followed to the interface along any field there.", "check_against_measurements": {"summary": "The valence offsets were compared with published measurements on 103 pairs, whatever face was measured, and the conduction offsets on 40, many of them derived from measured gaps. They were 0.91 and 0.93 eV off (root mean square). Half of the valence offsets were within 0.38 eV, but 19 missed by over 1 eV, and the worst by 3.9 eV. Sorted afterwards, those with a face that is said to be made neutral by a partly filled plane, or with a warning of a field, did no better than predicting no change, and those with a gap of over 6 eV were about 1.2 eV off. The work and the dipole are unchecked. About a fifth of the library was added after this comparison: most of its magnets, ordered alloys and semimetals, every crystal of over 24 atoms, and those with Pr, Nd or a noble gas.", "properties": {"valence offset": {"bar": "missed, with a mean error in a change of 0.92 eV, against a bar of 0.35 and 1.76 for predicting no change", "least_change_taken_as_resolved": "0.95 eV"}, "conduction offset": {"bar": "missed, with a mean error in a change of 0.70 eV, against a bar of 0.35 and 1.42 for predicting no change", "least_change_taken_as_resolved": "0.95 eV"}}}, "warnings": ["Nothing tests how far the two crystals would react in time, or whether this interface could be grown. Other faces, endings or oxygen contents can give very different values."], "caution": "Some of these results are doubtful; see the notes after them.", "substrate": {"formula": "BaS3", "space_group": "P-42_1m", "lattice_lengths_A": [6.869, 6.869, 4.164], "face": "(001)", "cells_in_the_ending": 1, "outer_planes_before_relaxing": "S₂, S at 1.1 Å, Ba₂ at 2.0 Å, S at 2.9 Å (the cut goes through a plane of S₄, and leaves it partly filled, with S₂)", "on_the_relaxed_bare_face": "each element's outermost atom lies at a depth of 0.0 Å for S and 1.8 Å for Ba", "hse06_gap_eV": 2.45, "r2scan_rvv10_gap_without_spin_orbit_coupling_eV": 1.77, "spin_orbit_coupling_included": true, "bare_ionisation_energy_eV": 6.48, "bare_electron_affinity_eV": 4.03}, "film": {"formula": "ZrO2", "space_group": "Pca2_1", "lattice_lengths_A": [5.272, 5.064, 5.085], "face": "(100)", "cells_in_the_ending": 1, "outer_planes_before_relaxing": "O, O at 0.5 Å, Zr at 1.1 Å, Zr at 1.4 Å (the cut goes through a plane of O₂, and leaves it partly filled, with O)", "on_the_relaxed_bare_face": "each element's outermost atom lies at a depth of 0.0 Å for O and 0.9 Å for Zr", "note": "The lattice lengths are the unstrained crystal's, and the bare levels the strained film's.", "hse06_gap_eV": 5.5, "r2scan_rvv10_gap_without_spin_orbit_coupling_eV": 4.39, "spin_orbit_coupling_included": true, "bare_ionisation_energy_eV": 7.9, "bare_electron_affinity_eV": 2.4}, "fit": "2 cells of ZrO₂(100) on 1 of BaS₃(001), with [01-1] along [100], in 47.2 Å² and 124 atoms; the film is strained by −4.1% and −4.5% in the plane and +3.4% along its normal", "values": {"valence_offset_eV": -1.37, "conduction_offset_eV": 1.68, "work_of_separation_J_per_m2": 0.54, "shortest_distance_across_A": 2.75, "interface_dipole_eV": 0.06, "alignment": "straddling (type I), with the lower conduction edge in BaS₃ and the higher valence edge in BaS₃"}, "standard_errors": {}, "definitions": {"valence_offset_eV": "The film's valence edge less the substrate's.", "conduction_offset_eV": "The film's conduction edge less the substrate's.", "work_of_separation_J_per_m2": "The energy to part the interface into two relaxed slabs, with the film still strained.", "shortest_distance_across_A": "The shortest distance between an atom of the substrate and one of the film.", "interface_dipole_eV": "How far joining raises the film's levels against the substrate's, from where a common vacuum level puts them."}, "search": ["the learned potential PET-MAD, with D3's dispersion, relaxed 32 placings, and has a work of separation of 0.55 J/m² for this one", "BaS₃ ends, before relaxing and in one cell of its face, in S₂, S at 1.1 Å, Ba₂ at 2.0 Å, S at 2.9 Å (the cut goes through a plane of S₄, and leaves it partly filled, with S₂)", "ZrO₂ ends, before relaxing and in one cell of its face, in O, O at 0.5 Å, Zr at 1.1 Å, Zr at 1.4 Å (the cut goes through a plane of O₂, and leaves it partly filled, with O)"], "other_endings": [], "bonding": "shortest distance across 2.75 Å (Zr–S, the film's atom first); contacts within 1.17 times their covalent radii and 0.7 Å of both atoms' shortest: Zr–S 4.2 per nm² at 2.75–3.22 Å, O–Ba 2.1 per nm² at 2.96 Å", "structure": {"cell_A": [[6.869, 0.0, 0.0], [0.0, 6.869, 0.0], [0.0, 0.0, 53.76]], "symbols": "S S S Ba Ba S S S S S S Ba Ba S S S S S S Ba Ba S S S S S S Ba Ba S S S S S S Ba Ba S S S O O Zr Zr O O O O Zr Zr O O O O Zr Zr O O O O Zr Zr O O O O Zr Zr O O O O Zr Zr O O O O Zr Zr O O O O Zr Zr O O O O Zr Zr O O O O Zr Zr O O O O Zr Zr O O O O Zr Zr O O O O Zr Zr O O O O Zr Zr O O", "substrate_atoms": 40, "positions_from_the_learned_potential_A": [[1.2, 4.65, 6.66], [5.65, 2.23, 6.64], [6.86, 3.44, 7.82], [6.86, 0.01, 8.51], [3.43, 3.44, 8.51], [3.44, 0.0, 9.38], [2.2, 1.24, 10.48], [4.67, 5.63, 10.48], [1.24, 4.68, 10.74], [5.62, 2.19, 10.74], [6.87, 3.43, 11.86], [0.0, 0.0, 12.72], [3.43, 3.43, 12.72], [3.43, 0.0, 13.58], [2.2, 1.23, 14.7], [4.67, 5.64, 14.7], [1.23, 4.67, 14.9], [5.64, 2.2, 14.9], [0.0, 3.43, 16.02], [0.0, 0.0, 16.88], [3.43, 3.43, 16.88], [3.43, 0.0, 17.75], [2.2, 1.23, 18.87], [4.67, 5.64, 18.87], [1.23, 4.67, 19.06], [5.64, 2.2, 19.06], [0.0, 3.43, 20.18], [0.0, 0.0, 21.05], [3.43, 3.43, 21.05], [3.44, 6.87, 21.87], [2.17, 1.22, 22.98], [4.68, 5.64, 23.01], [1.16, 4.75, 23.36], [5.72, 2.11, 23.33], [0.0, 3.42, 24.45], [0.07, 6.87, 25.62], [3.44, 3.39, 25.0], [3.42, 0.1, 25.83], [2.42, 1.42, 27.07], [4.46, 5.51, 26.91], [2.05, 5.76, 47.12], [1.92, 2.08, 46.91], [3.78, 2.24, 46.14], [0.22, 2.28, 45.89], [3.23, 3.87, 45.23], [3.64, 0.68, 44.89], [5.35, 2.41, 44.43], [1.42, 2.13, 44.0], [1.98, 4.06, 43.43], [2.1, 0.49, 43.08], [3.59, 3.28, 42.55], [0.49, 3.85, 42.01], [2.22, 5.55, 41.78], [1.86, 1.51, 41.2], [3.84, 2.22, 40.71], [0.26, 2.36, 40.34], [2.98, 3.82, 39.86], [3.6, 0.75, 39.23], [5.32, 2.47, 39.1], [1.27, 2.1, 38.47], [1.98, 4.08, 37.99], [2.12, 0.5, 37.62], [3.57, 3.23, 37.13], [0.5, 3.84, 36.51], [2.22, 5.56, 36.37], [1.86, 1.51, 35.75], [3.84, 2.22, 35.26], [0.26, 2.36, 34.89], [2.98, 3.82, 34.41], [3.6, 0.74, 33.81], [5.31, 2.48, 33.65], [1.27, 2.08, 33.03], [1.98, 4.09, 32.57], [2.05, 0.48, 32.11], [3.55, 3.18, 31.69], [0.47, 3.87, 31.25], [2.26, 5.49, 30.88], [1.91, 1.5, 30.16], [3.75, 2.29, 29.83], [6.84, 1.08, 29.5], [2.77, 3.98, 28.93], [4.8, 0.77, 28.86], [5.49, 2.32, 47.12], [5.36, 5.52, 46.91], [0.34, 5.68, 46.14], [3.66, 5.71, 45.89], [6.66, 0.44, 45.23], [0.2, 4.11, 44.89], [1.91, 5.84, 44.43], [4.85, 5.56, 44.0], [5.42, 0.62, 43.43], [5.54, 3.93, 43.08], [0.16, 6.72, 42.55], [3.92, 0.41, 42.01], [5.65, 2.12, 41.78], [5.29, 4.95, 41.2], [0.4, 5.66, 40.71], [3.69, 5.8, 40.34], [6.42, 0.39, 39.86], [0.17, 4.18, 39.23], [1.88, 5.9, 39.1], [4.7, 5.54, 38.47], [5.41, 0.65, 37.99], [5.55, 3.94, 37.62], [0.14, 6.66, 37.13], [3.94, 0.41, 36.51], [5.65, 2.13, 36.37], [5.29, 4.95, 35.75], [0.4, 5.66, 35.26], [3.69, 5.8, 34.89], [6.42, 0.39, 34.41], [0.17, 4.18, 33.82], [1.85, 5.92, 33.62], [4.72, 5.53, 32.98], [5.4, 0.66, 32.56], [5.54, 3.9, 32.16], [0.1, 6.85, 31.42], [3.88, 0.41, 31.15], [5.62, 2.1, 30.93], [5.26, 4.71, 30.09], [0.77, 4.46, 29.37], [3.81, 5.82, 29.55], [0.45, 6.21, 28.45], [0.06, 2.82, 28.47]], "relaxed_positions_A": [[1.2, 4.65, 6.66], [5.65, 2.23, 6.64], [6.86, 3.44, 7.82], [6.86, 0.01, 8.51], [3.43, 3.44, 8.51], [3.44, 0.0, 9.38], [2.2, 1.24, 10.48], [4.67, 5.63, 10.48], [1.24, 4.68, 10.74], [5.62, 2.19, 10.74], [6.87, 3.43, 11.86], [0.0, 0.0, 12.72], [3.43, 3.43, 12.72], [3.43, 0.0, 13.58], [2.2, 1.23, 14.7], [4.67, 5.64, 14.7], [1.23, 4.67, 14.9], [5.64, 2.2, 14.9], [0.0, 3.43, 16.02], [0.0, 0.0, 16.88], [3.43, 3.43, 16.88], [3.43, 0.0, 17.75], [2.2, 1.23, 18.87], [4.67, 5.64, 18.87], [1.23, 4.67, 19.06], [5.64, 2.2, 19.06], [0.0, 3.43, 20.18], [0.0, 0.0, 21.05], [3.43, 3.43, 21.05], [3.44, 6.86, 21.86], [2.18, 1.22, 22.97], [4.68, 5.64, 23.0], [1.17, 4.74, 23.33], [5.7, 2.13, 23.31], [0.0, 3.42, 24.42], [0.07, 6.88, 25.6], [3.42, 3.4, 25.03], [3.43, 0.06, 25.81], [2.42, 1.38, 27.05], [4.52, 5.5, 26.91], [2.06, 5.76, 47.12], [1.92, 2.08, 46.91], [3.78, 2.24, 46.14], [0.23, 2.28, 45.89], [3.23, 3.87, 45.23], [3.64, 0.68, 44.89], [5.35, 2.41, 44.43], [1.42, 2.13, 44.0], [1.99, 4.06, 43.43], [2.1, 0.5, 43.08], [3.59, 3.28, 42.55], [0.49, 3.85, 42.01], [2.22, 5.56, 41.78], [1.86, 1.51, 41.2], [3.84, 2.22, 40.71], [0.26, 2.37, 40.34], [2.99, 3.82, 39.86], [3.6, 0.75, 39.23], [5.32, 2.47, 39.1], [1.27, 2.11, 38.47], [1.98, 4.08, 37.99], [2.12, 0.51, 37.62], [3.58, 3.23, 37.13], [0.5, 3.85, 36.51], [2.22, 5.56, 36.37], [1.86, 1.51, 35.75], [3.84, 2.22, 35.26], [0.26, 2.37, 34.89], [2.99, 3.82, 34.41], [3.6, 0.74, 33.81], [5.31, 2.49, 33.65], [1.27, 2.08, 33.03], [1.98, 4.1, 32.57], [2.06, 0.49, 32.1], [3.55, 3.17, 31.69], [0.47, 3.87, 31.26], [2.27, 5.49, 30.88], [1.91, 1.5, 30.14], [3.76, 2.32, 29.83], [6.84, 1.08, 29.49], [2.77, 3.99, 28.92], [4.8, 0.77, 28.86], [5.49, 2.32, 47.12], [5.36, 5.52, 46.91], [0.35, 5.68, 46.14], [3.66, 5.72, 45.89], [6.66, 0.44, 45.23], [0.21, 4.12, 44.89], [1.91, 5.85, 44.43], [4.85, 5.56, 44.0], [5.42, 0.63, 43.43], [5.54, 3.93, 43.08], [0.16, 6.72, 42.55], [3.92, 0.41, 42.01], [5.65, 2.12, 41.78], [5.29, 4.95, 41.2], [0.4, 5.66, 40.71], [3.7, 5.8, 40.34], [6.42, 0.39, 39.86], [0.17, 4.19, 39.23], [1.89, 5.9, 39.1], [4.7, 5.54, 38.47], [5.41, 0.65, 37.99], [5.56, 3.94, 37.62], [0.14, 6.66, 37.13], [3.94, 0.41, 36.51], [5.65, 2.13, 36.37], [5.29, 4.95, 35.75], [0.4, 5.66, 35.26], [3.7, 5.8, 34.89], [6.42, 0.39, 34.41], [0.17, 4.18, 33.82], [1.85, 5.93, 33.61], [4.71, 5.53, 32.98], [5.4, 0.67, 32.55], [5.54, 3.91, 32.16], [0.09, 6.85, 31.41], [3.89, 0.41, 31.15], [5.63, 2.11, 30.93], [5.25, 4.7, 30.07], [0.76, 4.46, 29.37], [3.81, 5.83, 29.54], [0.47, 6.21, 28.46], [0.06, 2.82, 28.46]], "largest_force_eV_per_A": 0.031}, "notes_on_the_results": {"warnings": ["BaS₃'s bare levels, and so the dipole, are those of its partly filled plane, and may be far from a real surface's. So may the line-up, where the crystals hardly bond.", "In the slab of ZrO₂, the elements' potentials have shifted from the bulk's by amounts that differ by 0.38 eV, and their mean places its edges.", "ZrO₂'s bare levels, and so the dipole, are those of its partly filled plane, and may be far from a real surface's. So may the line-up, where the crystals hardly bond.", "The joined cell has rearranged, moving an atom of O in ZrO₂ by 1.5 Å, and another search could end elsewhere.", "Alone, the slab of ZrO₂ has rearranged, moving an atom of O by 1.5 Å, much as in the joined cell. Its bare levels are that slab's, and the work is measured against it."]}, "run_times": ["structure search with the learned potential PET-MAD and D3 (124 atoms): 363 s on 16 vCPUs (Intel Xeon).", "r²SCAN+rVV10 potentials and edges of a bulk crystal in our DFT code, 2 runs (8 to 12 atoms): 8 to 10 s each on 16 vCPUs (Intel Xeon).", "HSE06 band edges of a bulk crystal in our DFT code, 2 runs (8 to 12 atoms): 8 to 15 s each on 16 vCPUs (AMD EPYC, Intel Xeon).", "r²SCAN+rVV10 relaxation of a slab in our DFT code, 3 runs (40 to 124 atoms): 62 to 210 s each on 16 vCPUs (Intel Xeon).", "r²SCAN+rVV10 single point of a slab in our DFT code, 3 runs (40 to 124 atoms): 18 to 264 s each on 16 vCPUs (AMD EPYC, Intel Xeon)."]}